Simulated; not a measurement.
{"series": "The (100) films of Ta2Si (CuAl2 type) with both faces ending in Si", "what_changes": "the thickness", "about": "These values are gathered from the members' own records, and the series may have further members that aren't given here. A pair of members is compared in the methods that have both. The methods disagree on it if two put it in opposite orders, each by more than any stated margin, and it's otherwise too close to tell if one is within that margin. Signs are counted likewise. A percentage is null where the mean size is within the margin. Agreement between methods doesn't show that they're right.", "quantities": [{"quantity": "the ballistic conductance per area along [001], in 1/(fΩ m²)", "methods_and_checks": ["Plane-wave DFT in VASP, for perfect, free-standing cuts through the crystal, relaxed in r²SCAN in their shortest repeat, and scaled to each other method's lattice. PBEsol+SOC has spin–orbit coupling. Sizes are nominal. The ballistic conductance counts the open channels at 300 K, and isn't a resistivity. It hasn't been checked against measurements."], "members": [{"member": "0.41 nm, of Ta4Si4", "r²SCAN": 0.856, "PBEsol": 0.896, "RPBE": 0.852, "PBEsol+SOC": 0.801}, {"member": "0.72 nm, of Ta8Si6", "r²SCAN": 0.843, "PBEsol": 0.884, "RPBE": 0.856, "PBEsol+SOC": 0.647}, {"member": "1.03 nm, of Ta12Si8", "r²SCAN": 0.536, "PBEsol": 0.537, "RPBE": 0.535, "PBEsol+SOC": 0.475}], "agreement": {"margin": 0.02, "all methods": {"on_each_member's_sign": {"agree": 3, "disagree": 0}, "on_each_pair's_order": {"agree": 2, "disagree": 0, "too_close_to_tell": 1}}, "PBEsol against r²SCAN": {"on_each_member's_sign": {"agree": 3, "disagree": 0}, "on_each_pair's_order": {"agree": 2, "disagree": 0, "too_close_to_tell": 1}, "mean_difference": 0.0273, "mean_absolute_difference_as_percent_of_the_mean_size": 3.7, "mean_absolute_difference_in_changes_between_members_as_percent_of_their_mean_size": 12.5}, "RPBE against r²SCAN": {"on_each_member's_sign": {"agree": 3, "disagree": 0}, "on_each_pair's_order": {"agree": 2, "disagree": 0, "too_close_to_tell": 1}, "mean_difference": 0.00267, "mean_absolute_difference_as_percent_of_the_mean_size": 0.8, "mean_absolute_difference_in_changes_between_members_as_percent_of_their_mean_size": 5.3}, "PBEsol+SOC against r²SCAN": {"on_each_member's_sign": {"agree": 3, "disagree": 0}, "on_each_pair's_order": {"agree": 2, "disagree": 0, "too_close_to_tell": 1}, "mean_difference": -0.104, "mean_absolute_difference_as_percent_of_the_mean_size": 14.0, "mean_absolute_difference_in_changes_between_members_as_percent_of_their_mean_size": 44.1}}}, {"quantity": "the ballistic conductance per area along [010], in 1/(fΩ m²)", "methods_and_checks": ["Plane-wave DFT in VASP, for perfect, free-standing cuts through the crystal, relaxed in r²SCAN in their shortest repeat, and scaled to each other method's lattice. PBEsol+SOC has spin–orbit coupling. Sizes are nominal. The ballistic conductance counts the open channels at 300 K, and isn't a resistivity. It hasn't been checked against measurements."], "members": [{"member": "0.41 nm, of Ta4Si4", "r²SCAN": 0.533, "PBEsol": 0.588, "RPBE": 0.538, "PBEsol+SOC": 0.572}, {"member": "0.72 nm, of Ta8Si6", "r²SCAN": 0.479, "PBEsol": 0.495, "RPBE": 0.456, "PBEsol+SOC": 0.39}, {"member": "1.03 nm, of Ta12Si8", "r²SCAN": 0.289, "PBEsol": 0.29, "RPBE": 0.277, "PBEsol+SOC": 0.253}], "agreement": {"margin": 0.01, "all methods": {"on_each_member's_sign": {"agree": 3, "disagree": 0}, "on_each_pair's_order": {"agree": 3, "disagree": 0}}, "PBEsol against r²SCAN": {"on_each_member's_sign": {"agree": 3, "disagree": 0}, "on_each_pair's_order": {"agree": 3, "disagree": 0}, "mean_difference": 0.024, "mean_absolute_difference_as_percent_of_the_mean_size": 5.5, "mean_absolute_difference_in_changes_between_members_as_percent_of_their_mean_size": 22.1}, "RPBE against r²SCAN": {"on_each_member's_sign": {"agree": 3, "disagree": 0}, "on_each_pair's_order": {"agree": 3, "disagree": 0}, "mean_difference": -0.01, "mean_absolute_difference_as_percent_of_the_mean_size": 3.1, "mean_absolute_difference_in_changes_between_members_as_percent_of_their_mean_size": 11.5}, "PBEsol+SOC against r²SCAN": {"on_each_member's_sign": {"agree": 3, "disagree": 0}, "on_each_pair's_order": {"agree": 3, "disagree": 0}, "mean_difference": -0.0287, "mean_absolute_difference_as_percent_of_the_mean_size": 12.6, "mean_absolute_difference_in_changes_between_members_as_percent_of_their_mean_size": 52.5}}}, {"quantity": "the excess energy over the bulk and any surplus element, for the nominal surface, as a mean of both faces, in J/m²", "methods_and_checks": ["Plane-wave DFT in VASP, for perfect, free-standing cuts through the crystal, relaxed in r²SCAN in their shortest repeat, and scaled to each other method's lattice. PBEsol+SOC has spin–orbit coupling. Sizes are nominal. The ballistic conductance counts the open channels at 300 K, and isn't a resistivity. It hasn't been checked against measurements."], "members": [{"member": "0.41 nm, of Ta4Si4", "r²SCAN": 2.34, "PBEsol": 2.38, "RPBE": 2.03}, {"member": "0.72 nm, of Ta8Si6", "r²SCAN": 2.24, "PBEsol": 2.27, "RPBE": 1.93}, {"member": "1.03 nm, of Ta12Si8", "r²SCAN": 2.22, "PBEsol": 2.26, "RPBE": 1.91}], "agreement": {"margin": 0.03, "all methods": {"on_each_member's_sign": {"agree": 3, "disagree": 0}, "on_each_pair's_order": {"agree": 2, "disagree": 0, "too_close_to_tell": 1}}, "PBEsol against r²SCAN": {"on_each_member's_sign": {"agree": 3, "disagree": 0}, "on_each_pair's_order": {"agree": 2, "disagree": 0, "too_close_to_tell": 1}, "mean_difference": 0.0367, "mean_absolute_difference_as_percent_of_the_mean_size": 1.6, "mean_absolute_difference_in_changes_between_members_as_percent_of_their_mean_size": 8.3}, "RPBE against r²SCAN": {"on_each_member's_sign": {"agree": 3, "disagree": 0}, "on_each_pair's_order": {"agree": 2, "disagree": 0, "too_close_to_tell": 1}, "mean_difference": -0.31, "mean_absolute_difference_as_percent_of_the_mean_size": 13.7, "mean_absolute_difference_in_changes_between_members_as_percent_of_their_mean_size": 0.0}}}]}